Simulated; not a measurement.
{"property": "cleavage with guests", "host": "Cu", "host_structure": "fcc", "plane": "(1 1 1)", "guest": "Ca on Cu sites", "coverage": "4.52 per nm², which is 1 in 4 of the plane's own cells", "series": ["The cleavage of fcc Cu on (1 1 1), with guests on Cu sites, 1 in 4 cells", "The cleavage of fcc Cu on (1 1 1), with Ca on Cu sites"], "definition": "The guests lie in an ordered sheet at the cut. The work of separation is the energy to part the crystal at a cut, per unit area, and so is the sum of the two new faces' energies. The rigid one moves the two sides apart with no atom relaxed, and the traction is its slope with the opening. The relaxed work's change for each guest is the guest's energy on the new face less that in the crystal, which is the segregation energy in Rice and Wang's theory of embrittlement. A negative one weakens the crystal. The number of guests is fixed, as in a fast fracture, and every cell is neutral. The relaxed work takes them from their lowest form in the crystal to their lowest on a face, and the rigid one parts the crystal as it has relaxed around them. The rigid values are those of one cut. The cut one layer further along, or one that leaves the guests on the other half, can be weaker. Other defects of the same atoms in the crystal, such as an interstitial guest beside a vacancy, weren't searched, and may be lower. The z axis is the plane's normal, so a slab's upper face is (1 1 1).", "method": "r²SCAN in VASP 6.6.1 (a patched build), on 28 sites that are 14.4 Å thick, in a cell of 5.05 × 5.05 Å at 60°, with about 12.5 Å of vacuum once they're apart. The learned potential PET-MAD ranked the plane's cuts, of which r²SCAN's lowest was taken, and searched the clean faces for a reconstruction in this cell. It then relaxed the guest from the faces' outermost Cu sites, and from each sort of Cu site in the crystal, in 22 relaxations. r²SCAN relaxed the lowest forms, and every value and structure here is DFT's. In the crystal the plane's lattice and the cell's lean were held, and its height relaxed on the coarser mesh, so the traction at no opening isn't quite zero. The guest was given no moment of its own in its relaxations. Proposed forms in which a layer peels off, or a whole dense plane of a clean face slides onto other sites, were left out, since in a metastable crystal they begin another phase. The slab's middle, with 4 of its atoms, was held as in the crystal. The rest was relaxed on 36 k-points, and the energy is on 108 k-points, with Methfessel–Paxton smearing of 0.3 eV and, where its faces differ, a dipole correction. A relaxation had that only if the slab has a gap and its two vacuum levels differ by over 1 eV. The closed cell has the same points in the plane, and its cut was opened by lengthening its third vector, with fewer points along that as it opens, which can move the curve's tail by up to 3% of the work. All values are from plane waves to 600 eV and the PAW datasets Cu_GW and Ca_sv_GW. Stresses were corrected for the basis's Pulay stress. The clean cells were run without spin. PBEsol, RPBE and r²SCAN+rVV10 repeated the key energies, and the traction at r²SCAN's peak, as single points on its structures, strained to their own lattices, but for r²SCAN+rVV10, which is on r²SCAN's. The other functionals had the starting moments of r²SCAN's magnetic states, and tried no others. Bader's charges are from critic2. Neighbours are listed out to 3.08 Å, or to 1.22 times the nearest one's distance if that is more, and gaps are those on the k-mesh. There is no spin–orbit coupling, zero-point motion or temperature.", "known_errors": "On the cases calculated so far, the main method missed its check against published measurements, most of them taken from abstracts or at second hand: against solutes' measured enthalpies of segregation to elements' surfaces, the sign was right in 63 of 69. The size was off by 85% (0.33 eV) at the median of 30, and typically 1.7 times the measured one, and the order was right in 87% of the pairs whose measurements differ by over 30%. In a few tests, a finer k-mesh, a thicker slab or single points in a second code, our DFT code, moved a guest's change in the relaxed work by about 0.01 eV, or under 1% of its cell's work. A harder search of 9 random cases moved none by over 0.01 eV. Those forms are included, but a face, or a guest on a site, may have a lower one too. The changes in the rigid work and the traction depend far more on the guest's form, and on how it lies to the cut: with N in AlN, two equally low forms give the first as 0.0 and −1.0 eV. ", "change_in_the_relaxed_work_eV_per_guest": {"r2SCAN": -2.76, "PBEsol": -2.61, "RPBE": -2.16, "r2SCAN+rVV10": -2.84}, "agreement_on_that_change": "The methods agree on the sign. They span 0.68 eV, or 26% of their mean size.", "change_in_the_relaxed_work_percent": {"r2SCAN": -63.7, "PBEsol": -57.8, "RPBE": -66.6, "r2SCAN+rVV10": -55.2}, "change_in_the_rigid_work_eV_per_guest": {"r2SCAN": -0.86, "PBEsol": -0.86, "RPBE": -0.65, "r2SCAN+rVV10": -0.93}, "change_in_the_peak_traction_percent": {"r2SCAN": -24.1, "PBEsol": -23.0, "RPBE": -23.5, "r2SCAN+rVV10": -22.7}, "agreement_on_the_traction's_change": "The methods agree on the sign. They span 1.4 percentage points, or 6% of their mean size.", "relaxed_work_of_separation_J_per_m2": {"with_guests": {"r2SCAN": 1.139, "PBEsol": 1.387, "RPBE": 0.742, "r2SCAN+rVV10": 1.668}, "clean": {"r2SCAN": 3.14, "PBEsol": 3.29, "RPBE": 2.22, "r2SCAN+rVV10": 3.72}}, "peak_traction_GPa": {"with_guests": {"r2SCAN": 16.9, "PBEsol": 18.3, "RPBE": 13.3, "r2SCAN+rVV10": 18.6}, "clean": {"r2SCAN": 22.2, "PBEsol": 23.7, "RPBE": 17.3, "r2SCAN+rVV10": 24.0}}, "cut": {"bonds_broken_in_the_cell": "12 Cu–Cu of 2.53 Å", "outermost_atoms": "4 Cu on both faces", "gap_between_its_atomic_planes_ang": 2.06}, "perfect_crystal_r2SCAN": {"space_group": "Fm-3m (225)", "conventional_cell_to_which_the_indices_refer": {"a_ang": 3.573}, "atoms": [{"element": "Cu", "neighbours_ang": "12 Cu at 2.527", "bader_charge_e": 0.0}]}, "guest_in_the_crystal_r2SCAN": {"distance_from_the_cut's_middle_ang": 1.14, "neighbours_ang": "6 Cu at 2.527, 6 Cu at 2.735", "bader_charge_e": 1.15, "expansion_along_the_normal_ang": 0.36, "starts_on_the_coarser_mesh": [{"start": "one of the search's", "ended": "as the one given"}], "structure": {"cell_ang": [[5.053, 0.0, 0.0], [2.527, 4.376, 0.0], [-2.527, -1.459, 14.803]], "atoms_ang": ["Cu 1.263 0.729 1.045", "Cu 2.516 1.453 3.233", "Cu 3.790 2.188 5.292", "Cu 5.047 2.914 7.369", "Cu 6.317 3.647 9.376", "Cu 7.547 4.357 11.457", "Cu 2.493 2.937 1.231", "Cu 3.790 3.660 3.233", "Cu 5.047 4.380 5.319", "Cu 6.317 5.113 7.369", "Cu 7.569 5.841 9.455", "Cu 8.844 6.603 11.457", "Cu 10.107 7.294 13.745", "Cu 3.790 0.691 1.231", "Cu 5.064 1.453 3.233", "Cu 6.317 2.181 5.319", "Cu 7.586 2.914 7.369", "Cu 8.844 3.634 9.455", "Cu 10.140 4.357 11.457", "Cu 11.370 5.106 13.745", "Cu 5.087 2.937 1.231", "Cu 6.317 3.647 3.312", "Cu 7.586 4.380 5.319", "Cu 8.844 5.106 7.396", "Cu 10.118 5.841 9.455", "Cu 11.370 6.565 11.643", "Cu 12.634 7.294 13.745", "Ca 8.844 5.106 13.745"]}}, "guest_on_a_face_r2SCAN": {"face": "upper", "height_over_the_host's_outermost_atom_ang": 1.38, "neighbours_ang": "6 Cu at 2.879", "bader_charge_e": 1.33, "work_function_eV": {"upper_face": 2.09, "lower_face": 4.85}, "starts_on_the_coarser_mesh": [{"start": "one of the search's", "ended": "as the one given"}], "structure": {"cell_ang": [[5.053, 0.0, 0.0], [2.527, 4.376, 0.0], [0.0, 0.0, 24.9]], "atoms_ang": ["Cu 1.264 0.730 6.286", "Cu 2.528 1.459 8.330", "Cu 3.791 2.189 10.383", "Cu 5.054 2.918 12.439", "Cu 6.318 3.647 14.501", "Cu 7.598 4.386 16.560", "Cu 2.528 2.918 6.285", "Cu 3.791 3.647 8.330", "Cu 5.054 4.377 10.382", "Cu 6.318 5.106 12.439", "Cu 7.582 5.835 14.495", "Cu 8.844 6.546 16.560", "Cu 10.113 7.292 18.562", "Cu 3.791 0.730 6.285", "Cu 5.054 1.459 8.330", "Cu 6.318 2.189 10.382", "Cu 7.581 2.918 12.439", "Cu 8.844 3.648 14.495", "Cu 10.091 4.386 16.560", "Cu 11.371 5.112 18.562", "Cu 5.054 2.918 6.285", "Cu 6.318 3.647 8.331", "Cu 7.581 4.377 10.382", "Cu 8.844 5.106 12.439", "Cu 10.107 5.835 14.495", "Cu 11.371 6.565 16.537", "Cu 12.630 7.292 18.562", "Ca 8.844 5.106 19.943"]}}, "clean_slab_r2SCAN": {"work_function_eV": 4.85, "largest_move_from_the_crystal's_sites_ang": 0.03}, "rigid_opening_with_guests_r2SCAN": {"columns": ["opening_ang", "energy_J_per_m2", "traction_GPa"], "rows": ["0 | 0.0 | -0.13", "0.25 | 0.196 | 13.5", "0.45 | 0.505 | 16.7", "0.53 | 0.639 | 16.9", "0.65 | 0.841 | 16.5", "0.9 | 1.231 | 14.5", "1.4 | 1.813 | 9.11", "2.2 | 2.286 | 3.39", "apart | 2.524 | –"]}, "rigid_opening_clean_r2SCAN": {"columns": ["opening_ang", "energy_J_per_m2", "traction_GPa"], "rows": ["0 | 0.0 | -0.19", "0.25 | 0.274 | 18.7", "0.45 | 0.694 | 22.2", "0.65 | 1.133 | 21.2", "0.9 | 1.622 | 17.8", "1.4 | 2.318 | 10.5", "2.2 | 2.866 | 4.09", "apart | 3.148 | –"]}, "run_times": ["r²SCAN relaxation of the crystal, in VASP (1 atoms): 227 s on 16 vCPUs (AMD EPYC).", "a search of cuts and their faces on the learned potential PET-MAD (7 atoms): 66 s on 16 vCPUs (Intel Xeon).", "r²SCAN relaxation of a slab, in VASP (7 atoms): 104 s on 16 vCPUs (AMD EPYC).", "r²SCAN relaxation of a slab, from a shake, in VASP (7 atoms): 236 s on 16 vCPUs (AMD EPYC).", "a search of faces in a wider cell on the learned potential PET-MAD (28 atoms): 185 s on 16 vCPUs (AMD EPYC).", "r²SCAN relaxation of a slab, in VASP, 2 runs (28 atoms): 208 to 496 s each on 32 vCPUs (AMD EPYC).", "r²SCAN relaxation of a slab, from a shake, in VASP (28 atoms): 1,334 s on 32 vCPUs (AMD EPYC).", "a search of a guest's sites on the learned potential PET-MAD (28 atoms): 126 s on 16 vCPUs (AMD EPYC).", "r²SCAN single point of the closed cell, in VASP, 3 runs (28 atoms): 262 to 1,011 s each on 32 vCPUs (AMD EPYC, Intel Xeon).", "r²SCAN single point of a slab, in VASP, 4 runs (28 atoms): 342 to 1,521 s each on 32 vCPUs (AMD EPYC).", "r²SCAN single point of a partly opened cut, in VASP, 13 runs (28 atoms): 322 to 771 s each on 32 vCPUs (AMD EPYC, Intel Xeon).", "PBEsol relaxation of the crystal, in VASP (1 atoms): 38 s on 16 vCPUs (AMD EPYC).", "PBEsol single point of the closed cell, in VASP, 2 runs (28 atoms): 480 to 543 s each on 32 vCPUs (AMD EPYC).", "PBEsol single point of a slab, in VASP, 4 runs (28 atoms): 266 to 379 s each on 32 vCPUs (AMD EPYC, Intel Xeon).", "PBEsol single point of a partly opened cut, in VASP, 2 runs (28 atoms): 206 to 292 s each on 32 vCPUs (AMD EPYC).", "RPBE relaxation of the crystal, in VASP (1 atoms): 43 s on 16 vCPUs (AMD EPYC).", "RPBE single point of the closed cell, in VASP, 2 runs (28 atoms): 391 to 441 s each on 32 vCPUs (AMD EPYC, Intel Xeon).", "RPBE single point of a slab, in VASP, 4 runs (28 atoms): 289 to 577 s each on 32 vCPUs (AMD EPYC).", "RPBE single point of a partly opened cut, in VASP, 2 runs (28 atoms): 268 to 307 s each on 32 vCPUs (AMD EPYC, Intel Xeon).", "r²SCAN+rVV10 single point of the closed cell, in VASP, 2 runs (28 atoms): 704 to 982 s each on 32 vCPUs (AMD EPYC).", "r²SCAN+rVV10 single point of a slab, in VASP, 4 runs (28 atoms): 476 to 1,477 s each on 32 vCPUs (AMD EPYC, Intel Xeon).", "r²SCAN+rVV10 single point of a partly opened cut, in VASP, 2 runs (28 atoms): 475 to 534 s each on 32 vCPUs (AMD EPYC, Intel Xeon).", "r²SCAN relaxation of the crystal with its guest, in VASP (28 atoms): 963 s on 32 vCPUs (AMD EPYC)."]}